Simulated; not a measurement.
{"formula": "V3InC", "space_group": "Cmcm", "property": "Bader charges", "method": {"name": "r²SCAN, with Bader's analysis of the density", "program": "our DFT code", "known_error": "In our tests on over 100 crystals, our DFT code's and VASP's mean charges of an element differed by 0.01 e in the median, and by about 0.3 e at most, in perchlorates, where our DFT code's match a calculation with all the electrons."}, "notes": ["Sites are numbered by element in the order of the structure's list, and are given only where an element's atoms differ by 0.05 e or more.", "A Bader charge is not an oxidation state: in a salt it's usually smaller, and in an alloy it also counts how the atoms share the space.", "Our own script averages the atoms' charges, and gives any maximum of the density on a bond between two like atoms of a non-metal or metalloid to those atoms.", "Electrons between the atoms, as in an electride, count as an atom's unless the density has a maximum there.", "The remaining notes are on the crystal's structure and ground state.", "r²SCAN can give a metal moments that are too large, or that the real one lacks, and can choose the wrong order."], "structure": {"cell": {"a": 3.009, "b": 11.046, "c": 8.23}, "sites": [["V", "4c", 0, 0.0198, 0.25], ["V", "8f", 0, 0.3868, 0.0375], ["In", "4c", 0, 0.741, 0.25], ["C", "4a", 0, 0, 0]], "relaxed_in": "r²SCAN", "starting_structure": "a guess, made by putting other elements into a known structure and scaling its cell"}, "values": {"mean_charges_e": {"V": 0.96, "In": -0.9, "C": -1.97}, "charges_of_unlike_sites_e": {"V1": 0.88, "V2": 0.99}, "mean_basin_volumes_Å3": {"V": 11.3, "In": 23.1, "C": 11.4}}, "ground_state": {"method": "r²SCAN", "program": "our DFT code", "energy_above_hull_meV_per_atom": 94, "magnetic_order": "antiferromagnetic"}, "run_times": {"this_property": ["Our DFT code, r²SCAN single point with Bader charges (20 atoms, 324 k-points, spin-polarised): 1.7 min on 16 vCPUs (AMD EPYC)."]}}